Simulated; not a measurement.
{"series": "Wet etching by F⁻ with NH₄⁺, with 3 further water molecules: Si–SiH₃, with F or SiH₃ on the centre", "what_changes": "the number of SiH₃ groups on the centre", "about": "These values are gathered from the members' own records, and the series may have further members that aren't given here. A pair of members is compared in the methods that have both. The methods disagree on it if two put it in opposite orders, each by more than any stated margin, and it's otherwise too close to tell if one is within that margin. Signs are counted likewise. A percentage is null where the mean size is within the margin. Agreement between methods doesn't show that they're right.", "quantities": [{"quantity": "the free-energy barrier at 25 °C, in kJ/mol, as the largest rise from the separate reactants, their complex or an intermediate", "methods_and_checks": ["Each cluster is a free molecule, whose name gives the bond that breaks after a dash, or as atoms 1 and 2 of its SMILES, and one step's rate isn't a film's etch rate. The functionals' values are def2-TZVPD single points by PySCF 2.15.1, in SMD water unless another continuum is named, on B3LYP-D4's structures, which a learned potential proposed, and with B3LYP-D4's vibrations. Any CCSD(T) is Psi4 1.11's DLPNO, with MP2's correction to the basis limit and ωB97M-V's solvation. The separate reactants are the cluster alone, and the etchant with its waters, each at 1 mol/L but for water, which is pure. Every method's barrier is along the path whose top is the lowest found by ωB97M-V, though it may start from a minimum beside that path, and every method's highest free energy is on that same path, which needn't be the lowest by the other methods. These calculations missed their check against measurements. ωB97M-V's barriers are 13 kJ/mol (17%) off on average for molecules in water, and order 49 of 53 clearly different pairs rightly, but its differences are about as far off as the measured ones are large. Against films' etch rates it's 27 kJ/mol (30%) off for Si, Ge and their compounds, and 44 (54%) too low for metals' oxides. It orders only 24 of 35 clear pairs of films rightly, and wrongly makes nitride faster than silica in dilute HF, and Ge slower than Si in H₂O₂.", "The etchant's parts start together, and the cost of bringing them together from a dilute bath is left out."], "members": [{"member": "SiF₃–SiH₃", "note": "Associative. Its zero leaves out the coming together of F⁻ and NH₄⁺ from a dilute bath, whose free energy is −6 kJ/mol by ωB97M-V at 1 mol/L, from three waters round each.", "ωB97M-V": 81.6, "PBE0-D3(BJ)": 85.0, "r²SCAN-D4": 76.9, "LC-ωPBE-D3(BJ)": 99.0, "CCSD(T)": 85.4, "ωB97M-V in C-PCM": 85.5}, {"member": "Si(SiH₃)F₂–SiH₃", "note": "Associative. Its zero leaves out the coming together of F⁻ and NH₄⁺ from a dilute bath, whose free energy is −6 kJ/mol by ωB97M-V at 1 mol/L, from three waters round each.", "ωB97M-V": 61.5, "PBE0-D3(BJ)": 73.1, "r²SCAN-D4": 63.8, "LC-ωPBE-D3(BJ)": 87.7, "CCSD(T)": 72.0, "ωB97M-V in C-PCM": 60.1}, {"member": "Si(SiH₃)₂F–SiH₃", "note": "Associative. Its zero leaves out the coming together of F⁻ and NH₄⁺ from a dilute bath, whose free energy is −6 kJ/mol by ωB97M-V at 1 mol/L, from three waters round each.", "ωB97M-V": 87.3, "PBE0-D3(BJ)": 97.9, "r²SCAN-D4": 91.6, "LC-ωPBE-D3(BJ)": 108.2, "ωB97M-V in C-PCM": 81.4}, {"member": "Si(SiH₃)₃–SiH₃", "note": "Direct. Its zero leaves out the coming together of F⁻ and NH₄⁺ from a dilute bath, whose free energy is −6 kJ/mol by ωB97M-V at 1 mol/L, from three waters round each.", "ωB97M-V": 143.2, "PBE0-D3(BJ)": 153.3, "r²SCAN-D4": 152.9, "LC-ωPBE-D3(BJ)": 169.2, "ωB97M-V in C-PCM": 140.5}], "agreement": {"margin": 4.0, "all methods": {"on_each_member's_sign": {"agree": 4, "disagree": 0}, "on_each_pair's_order": {"agree": 5, "disagree": 1}}, "PBE0-D3(BJ) against ωB97M-V": {"on_each_member's_sign": {"agree": 4, "disagree": 0}, "on_each_pair's_order": {"agree": 6, "disagree": 0}, "mean_difference": 8.93, "mean_absolute_difference_as_percent_of_the_mean_size": 9.6, "mean_absolute_difference_in_changes_between_members_as_percent_of_their_mean_size": 10.0}, "r²SCAN-D4 against ωB97M-V": {"on_each_member's_sign": {"agree": 4, "disagree": 0}, "on_each_pair's_order": {"agree": 6, "disagree": 0}, "mean_difference": 2.9, "mean_absolute_difference_as_percent_of_the_mean_size": 5.6, "mean_absolute_difference_in_changes_between_members_as_percent_of_their_mean_size": 18.0}, "LC-ωPBE-D3(BJ) against ωB97M-V": {"on_each_member's_sign": {"agree": 4, "disagree": 0}, "on_each_pair's_order": {"agree": 6, "disagree": 0}, "mean_difference": 22.6, "mean_absolute_difference_as_percent_of_the_mean_size": 24.2, "mean_absolute_difference_in_changes_between_members_as_percent_of_their_mean_size": 12.6}, "ωB97M-V in C-PCM against ωB97M-V": {"on_each_member's_sign": {"agree": 4, "disagree": 0}, "on_each_pair's_order": {"agree": 5, "disagree": 1}, "mean_difference": -1.52, "mean_absolute_difference_as_percent_of_the_mean_size": 3.7, "mean_absolute_difference_in_changes_between_members_as_percent_of_their_mean_size": 12.2}, "CCSD(T) against ωB97M-V": {"on_each_member's_sign": {"agree": 2, "disagree": 0}, "on_each_pair's_order": {"agree": 1, "disagree": 0}, "mean_difference": 7.15, "mean_absolute_difference_as_percent_of_the_mean_size": 10.0, "mean_absolute_difference_in_changes_between_members_as_percent_of_their_mean_size": 33.3}}}, {"quantity": "the path's highest free energy above the separate reactants at 25 °C, in kJ/mol", "methods_and_checks": ["Each cluster is a free molecule, whose name gives the bond that breaks after a dash, or as atoms 1 and 2 of its SMILES, and one step's rate isn't a film's etch rate. The functionals' values are def2-TZVPD single points by PySCF 2.15.1, in SMD water unless another continuum is named, on B3LYP-D4's structures, which a learned potential proposed, and with B3LYP-D4's vibrations. Any CCSD(T) is Psi4 1.11's DLPNO, with MP2's correction to the basis limit and ωB97M-V's solvation. The separate reactants are the cluster alone, and the etchant with its waters, each at 1 mol/L but for water, which is pure. Every method's barrier is along the path whose top is the lowest found by ωB97M-V, though it may start from a minimum beside that path, and every method's highest free energy is on that same path, which needn't be the lowest by the other methods. These calculations missed their check against measurements. ωB97M-V's barriers are 13 kJ/mol (17%) off on average for molecules in water, and order 49 of 53 clearly different pairs rightly, but its differences are about as far off as the measured ones are large. Against films' etch rates it's 27 kJ/mol (30%) off for Si, Ge and their compounds, and 44 (54%) too low for metals' oxides. It orders only 24 of 35 clear pairs of films rightly, and wrongly makes nitride faster than silica in dilute HF, and Ge slower than Si in H₂O₂.", "The etchant's parts start together, and the cost of bringing them together from a dilute bath is left out."], "members": [{"member": "SiF₃–SiH₃", "ωB97M-V": 65.5, "PBE0-D3(BJ)": 72.0, "r²SCAN-D4": 60.8, "LC-ωPBE-D3(BJ)": 88.1, "CCSD(T)": 77.4, "ωB97M-V in C-PCM": 65.6}, {"member": "Si(SiH₃)F₂–SiH₃", "ωB97M-V": 59.6, "PBE0-D3(BJ)": 73.1, "r²SCAN-D4": 63.8, "LC-ωPBE-D3(BJ)": 87.7, "CCSD(T)": 72.0, "ωB97M-V in C-PCM": 54.1}, {"member": "Si(SiH₃)₂F–SiH₃", "ωB97M-V": 87.3, "PBE0-D3(BJ)": 97.9, "r²SCAN-D4": 91.6, "LC-ωPBE-D3(BJ)": 108.2, "ωB97M-V in C-PCM": 81.4}, {"member": "Si(SiH₃)₃–SiH₃", "ωB97M-V": 143.2, "PBE0-D3(BJ)": 153.3, "r²SCAN-D4": 152.9, "LC-ωPBE-D3(BJ)": 169.2, "ωB97M-V in C-PCM": 140.5}], "agreement": {"margin": 4.0, "all methods": {"on_each_member's_sign": {"agree": 4, "disagree": 0}, "on_each_pair's_order": {"agree": 5, "disagree": 0, "too_close_to_tell": 1}}, "PBE0-D3(BJ) against ωB97M-V": {"on_each_member's_sign": {"agree": 4, "disagree": 0}, "on_each_pair's_order": {"agree": 5, "disagree": 0, "too_close_to_tell": 1}, "mean_difference": 10.2, "mean_absolute_difference_as_percent_of_the_mean_size": 11.4, "mean_absolute_difference_in_changes_between_members_as_percent_of_their_mean_size": 7.9}, "r²SCAN-D4 against ωB97M-V": {"on_each_member's_sign": {"agree": 4, "disagree": 0}, "on_each_pair's_order": {"agree": 5, "disagree": 0, "too_close_to_tell": 1}, "mean_difference": 3.38, "mean_absolute_difference_as_percent_of_the_mean_size": 6.4, "mean_absolute_difference_in_changes_between_members_as_percent_of_their_mean_size": 15.9}, "LC-ωPBE-D3(BJ) against ωB97M-V": {"on_each_member's_sign": {"agree": 4, "disagree": 0}, "on_each_pair's_order": {"agree": 5, "disagree": 0, "too_close_to_tell": 1}, "mean_difference": 24.4, "mean_absolute_difference_as_percent_of_the_mean_size": 27.4, "mean_absolute_difference_in_changes_between_members_as_percent_of_their_mean_size": 9.2}, "ωB97M-V in C-PCM against ωB97M-V": {"on_each_member's_sign": {"agree": 4, "disagree": 0}, "on_each_pair's_order": {"agree": 6, "disagree": 0}, "mean_difference": -3.5, "mean_absolute_difference_as_percent_of_the_mean_size": 4.0, "mean_absolute_difference_in_changes_between_members_as_percent_of_their_mean_size": 7.6}, "CCSD(T) against ωB97M-V": {"on_each_member's_sign": {"agree": 2, "disagree": 0}, "on_each_pair's_order": {"agree": 1, "disagree": 0}, "mean_difference": 12.2, "mean_absolute_difference_as_percent_of_the_mean_size": 19.4, "mean_absolute_difference_in_changes_between_members_as_percent_of_their_mean_size": 8.5}}}]}